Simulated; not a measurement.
{"title": "Ordered monolayers of R–PO(OH)₂ (R = dodecyl) on bare θ-TaN(0001), ending in Ta", "method": "Plane-wave PAW DFT in VASP 6.6.1, at 0 K with no vibrations. rev-vdW-DF2 relaxed the structures, and r²SCAN+rVV10, optB88-vdW and BEEF-vdW are single points on those. The three vdW-DFs use VASP's recommended PAW datasets at 500 eV, and r²SCAN+rVV10 harder ones at 600 eV. The single points have real-space projectors, a dipole correction and on a metal a finer mesh of k-points than the relaxations. Smearing is Gaussian, of 0.15 eV on a metal and otherwise 0.03, and energies are extrapolated to none. At each density, rigid molecules with extended chains were packed from random starts, the learned potential PET-MAD-S with D3 relaxed and varied the best of those, and DFT relaxed the lowest few. The free molecule is the lowest of up to four conformers, with its chain extended. A second search on the potential began from the lowest arrangements of the heads and their protons that it had found with ethyl tails. Where a layer seemed to lie too high it had a further start, which was built from a like layer with another tail or on a like face, or came from a longer search on the potential.", "known_errors": "This kind of calculation missed our marks against measured monolayers, each of which was compared at its measured density, or else at the one with the lowest energy per molecule. For 33 layers the change of work function was off by 0.5 to 0.6 eV (69 to 87%, by the functional), mostly too negative, which is about as poor as guessing one value. Only 8 of those were measured from a clean face, and there rev-vdW-DF2 was off by 0.4 eV (56%). The tilts of 22 were off by 23° (109%), mostly too large. The thicknesses of 13 were off by 18%, and the densities of 18 by 19%, both mostly too small. The energies are unchecked. A second, harder search of 55 random layers found a packing over 0.1 eV lower for 3 of them, by up to 0.3 eV (16%). It moved their changes of work function, which depend strongly on the packing, by about 0.14 eV (12%) on average, and by up to 1.6 eV. Finer k-points moved 16 layers' energies by at most 0.02 eV (0.3% on average). The layer is a perfect crystal with at most three molecules in its cell, on a flat face. So small a cell can space the heads unevenly, which overstates a layer's crowding. A real layer has disordered chains, domains and pinholes, and may rebuild the face, as thiolates do on Cu, Ag and Au by binding adatoms. The search started from the stated form of the head, with acidic protons free to move, so another form may be lower. No barrier to forming the layer, or to its falling apart, was calculated. The energies leave out the entropy that a gas loses on binding, and any solvent, so they don't by themselves say which density forms. ", "face": {"name": "bare θ-TaN(0001), ending in Ta", "made": "The slab was cut from the bulk crystal, with 7 atomic layers, and Ta outermost on both sides. The lowest 3 are held at the bulk's places. It keeps the lattice constants of r²SCAN+rVV10, and was relaxed again in each layer's own cell.", "caveat": "θ-TaN has the structure of WC, and isn't the usual hexagonal phase, ε. Barrier films are mostly cubic or amorphous.", "known_error": "The values are for the face as it was prepared, unless a doubt says otherwise."}, "molecule": {"formula": "C₁₂H₂₇O₃P", "smiles": "OP(=O)(O)CCCCCCCCCCCC", "R": "dodecyl"}, "equation": "R–PO(OH)₂ → RPO₃H* + ½ H₂", "notation": "* marks what is on the face, and a negative energy is downhill from the clean face and the gas. A tilt is from the face's normal, and the thickness runs from the clean face's highest atom to each molecule's highest, both other than H, and is averaged over the cell's molecules. The change of work function is that of the vacuum level over the face, against that under the slab.", "layers": [{"molecules_per_nm²": 4.48, "area_per_molecule_Å²": 22.3, "molecules_in_the_cell": 1, "k_points": "9×9", "energy_per_area_in_rev-vdW-DF2_eV_per_nm²": -18.3, "work_function_of_the_clean_slab_eV": {"rev-vdW-DF2": 5.32, "r²SCAN+rVV10": 5.25, "optB88-vdW": 5.26, "BEEF-vdW": 5.26}, "tilt_of_each_tail_degrees": [39], "thickness_Å": 15.1, "gauche_bonds_within_the_cell's_tails": 0, "each_molecule's_bonds_to_the_face_Å": ["O–Ta 2.16, O–Ta 2.18, O–Ta 2.34"], "packings_relaxed_with_the_potential": 231, "DFT's_other_packings_above_it_eV_per_molecule": [0.01, 0.07]}, {"molecules_per_nm²": 3.84, "area_per_molecule_Å²": 26.0, "molecules_in_the_cell": 2, "k_points": "4×8", "energy_per_area_in_rev-vdW-DF2_eV_per_nm²": -16.4, "work_function_of_the_clean_slab_eV": {"rev-vdW-DF2": 5.3, "r²SCAN+rVV10": 5.24, "optB88-vdW": 5.26, "BEEF-vdW": 5.25}, "tilt_of_each_tail_degrees": [46, 47], "thickness_Å": 13.4, "gauche_bonds_within_the_cell's_tails": 0, "each_molecule's_bonds_to_the_face_Å": ["O–Ta 2.05, O–Ta 2.09, O–Ta 2.10", "O–Ta 2.10, O–Ta 2.16, O–Ta 2.23"], "packings_relaxed_with_the_potential": 240, "DFT's_other_packings_above_it_eV_per_molecule": [0.33], "doubts": ["Some of these results are doubtful; see the notes after them."], "notes_on_the_results": {"doubts": ["A head's P has sunk onto the metal, and one of its P–O bonds has stretched to 1.91 Å. So it's no plain phosphonate, and its dipole is unlike that form's.", "Another packing fell 1.06 eV a molecule lower in rev-vdW-DF2, as its O–P and P–O bond parted, so this layer may not last.", "A proton has passed between the cell's heads, which hold 0 and 2 acidic H, so the equation gives only their average form."]}}, {"molecules_per_nm²": 3.36, "area_per_molecule_Å²": 29.7, "molecules_in_the_cell": 1, "k_points": "7×8", "energy_per_area_in_rev-vdW-DF2_eV_per_nm²": -12.9, "work_function_of_the_clean_slab_eV": {"rev-vdW-DF2": 5.26, "r²SCAN+rVV10": 5.25, "optB88-vdW": 5.26, "BEEF-vdW": 5.25}, "tilt_of_each_tail_degrees": [53], "thickness_Å": 12.5, "gauche_bonds_within_the_cell's_tails": 0, "each_molecule's_bonds_to_the_face_Å": ["O–Ta 2.14, O–Ta 2.17, O–Ta 2.50"], "packings_relaxed_with_the_potential": 236, "DFT's_other_packings_above_it_eV_per_molecule": [0.0], "doubts": ["Some of these results are doubtful; see the notes after them."], "notes_on_the_results": {"doubts": ["Another packing fell 1.54 eV a molecule lower in rev-vdW-DF2, as an acidic H went to a metal atom, or came free, so this layer may not last."]}}], "between_the_densities": {"molecules_per_nm²_with_the_lowest_energy_per_molecule": {"rev-vdW-DF2": 3.84, "r²SCAN+rVV10": 3.84, "optB88-vdW": 3.84, "BEEF-vdW": 3.84}, "one_density_is_within_0.05_eV_of_the_lowest_in_every_method": true, "note": "An added molecule's energy is a small difference between two layers, which magnifies their errors several times."}, "structure_of_one_layer": {"molecules_per_nm²": 4.48, "cell_Å": [[2.537, 4.395, 0.0], [-5.075, 0.0, 0.0], [0.0, 0.0, 48.0]], "atoms_Å": ["Ta -2.54 1.47 1.00 held", "N -1.69 2.93 2.44 held", "Ta -2.54 1.47 3.88 held", "N -1.69 2.93 5.33", "Ta -2.54 1.46 6.79", "N -1.69 2.93 8.21", "Ta -2.53 1.47 9.74", "Ta 0.00 0.00 1.00 held", "N 0.85 1.47 2.44 held", "Ta 0.00 0.00 3.88 held", "N 0.85 1.47 5.33", "Ta -0.00 0.00 6.78", "N 0.85 1.47 8.21", "Ta 0.00 -0.01 9.65", "Ta 0.00 2.93 1.00 held", "N -1.69 0.00 2.44 held", "Ta 0.00 2.93 3.88 held", "N -1.69 0.00 5.33", "Ta 0.00 2.93 6.78", "N -1.70 0.00 8.21", "Ta -0.02 2.94 9.72", "O -2.37 1.56 11.91", "P -1.63 2.84 12.32", "O -0.18 3.07 11.87", "O -2.56 4.16 11.98", "C -1.54 2.91 14.12", "C -0.61 1.85 14.74", "C -0.16 2.24 16.15", "C 0.80 1.24 16.78", "C 1.33 1.70 18.14", "C 2.31 0.71 18.78", "C 2.88 1.20 20.11", "C 3.86 0.21 20.75", "C 4.43 0.71 22.08", "C 5.40 -0.27 22.74", "C 5.95 0.22 24.07", "C 6.90 -0.78 24.73", "H -3.54 3.98 12.13", "H -1.16 3.92 14.34", "H -2.56 2.85 14.55", "H 0.28 1.73 14.09", "H -1.12 0.87 14.75", "H -1.05 2.37 16.80", "H 0.33 3.23 16.10", "H 1.66 1.07 16.10", "H 0.31 0.25 16.89", "H 0.49 1.87 18.83", "H 1.83 2.68 18.02", "H 3.14 0.51 18.07", "H 1.81 -0.26 18.93", "H 2.05 1.40 20.81", "H 3.39 2.17 19.96", "H 4.68 -0.00 20.05", "H 3.34 -0.76 20.92", "H 3.60 0.93 22.78", "H 4.95 1.68 21.91", "H 6.23 -0.49 22.05", "H 4.88 -1.24 22.89", "H 6.48 1.18 23.91", "H 5.12 0.44 24.76", "H 7.30 -0.40 25.68", "H 7.76 -1.01 24.07", "H 6.39 -1.73 24.94"]}, "run_times": ["rev-vdW-DF2 relaxation of a molecule in VASP, with the learned potential PET-MAD-S choosing the steps, 4 runs (43 atoms): 391 to 605 s each on 32 vCPUs (AMD EPYC, Intel Xeon).", "single points of a molecule in VASP, in rev-vdW-DF2, optB88-vdW, BEEF-vdW (43 atoms): 412 s on 32 vCPUs (AMD EPYC).", "single points of a molecule in VASP, in r²SCAN+rVV10 (43 atoms): 683 s on 32 vCPUs (AMD EPYC).", "rev-vdW-DF2 relaxation of a molecule in VASP, with the learned potential PET-MAD-S choosing the steps (2 atoms): 160 s on 8 vCPUs (AMD EPYC).", "single points of a molecule in VASP, in rev-vdW-DF2, optB88-vdW, BEEF-vdW (2 atoms): 206 s on 8 vCPUs (AMD EPYC).", "single points of a molecule in VASP, in r²SCAN+rVV10 (2 atoms): 183 s on 8 vCPUs (AMD EPYC).", "search over packings with the learned potential PET-MAD-S and D3, 12 runs (33 to 70 atoms): 137 to 440 s each on 16 vCPUs (AMD EPYC, Intel Xeon).", "rev-vdW-DF2 relaxation in VASP, with the learned potential PET-MAD-S choosing the steps, 13 runs (63 to 133 atoms): 1,367 to 32,813 s each on 32 vCPUs (AMD EPYC, Intel Xeon).", "rev-vdW-DF2 relaxation in VASP, with the learned potential PET-MAD-S choosing the steps, 8 runs (21 to 49 atoms): 1,039 to 4,191 s each on 16 vCPUs (AMD EPYC, Intel Xeon).", "single points in VASP, in rev-vdW-DF2, optB88-vdW, BEEF-vdW, 3 runs (63 to 133 atoms): 1,598 to 4,787 s each on 32 vCPUs (AMD EPYC, Intel Xeon).", "single points in VASP, in r²SCAN+rVV10, 6 runs (21 to 133 atoms): 2,168 to 8,150 s each on 32 vCPUs (AMD EPYC, Intel Xeon).", "single points in VASP, in rev-vdW-DF2, with spin, 3 runs (63 to 133 atoms): 1,158 to 1,439 s each on 32 vCPUs (AMD EPYC, Intel Xeon).", "single points in VASP, in rev-vdW-DF2, optB88-vdW, BEEF-vdW, 3 runs (21 to 49 atoms): 1,736 to 5,319 s each on 16 vCPUs (AMD EPYC, Intel Xeon).", "search over packings with the learned potential PET-MAD-S and D3, 7 runs (73 to 133 atoms): 330 to 850 s each on 32 vCPUs (AMD EPYC, Intel Xeon)."]}